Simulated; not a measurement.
{"material": "amorphous As₄₉Se₅₁", "family": "chalcogenide glasses", "design": {"Ge": 0, "As": 49, "Sb": 0, "Si": 0, "Ga": 0, "chalcogens": {"Se": 100}}, "nominal_atomic_percent": {"As": 49, "Se": 51.0}, "method": "One small cell of this glass, which a learned potential quenched from the melt. r²SCAN-D3 in the DFT code relaxed the atoms without spin, in a cell whose volume the potential had set, and HSE06 was run on the result. A gap lies between a cell's highest filled and lowest empty levels at Γ. The gap without tail states leaves about four orbitals per hundred atoms out of each band. The formation energy is from the elements' crystals, with no correction. The quench is many orders of magnitude faster than any real melt's, and the glass has no hydrogen or pores, so a deposited film may be denser or lighter. This composition may crystallise or unmix when it is really melted. In tests r²SCAN-D3 lowered the potential's resting cells by 20 to 75 meV/atom, so the potential's structures are approximate.", "check_against_measurements": "None of these values has been checked against measurements.", "atoms_in_the_cell": {"As": 40, "Se": 42}, "shows_crystalline_order": false, "formation_energy_ev_per_atom": -0.0, "r2scan_gap_ev": 1.022, "r2scan_gap_without_tail_states_ev": 1.563, "hse06_gap_ev": 1.38, "hse06_gap_without_tail_states_ev": 2.008, "relaxation": {"converged": true, "steps": 22, "energy_change_ev": -3.28, "largest_force_left_ev_per_angstrom": 0.043}, "structure_from_the_learned_potential": {"cubic_cell_side_angstrom": 13.492, "positions_angstrom": {"As": [[9.168, 7.448, 11.452], [12.914, 7.539, 11.499], [13.246, 7.891, 3.851], [5.916, 10.359, 5.926], [1.385, 13.189, 12.699], [5.598, 2.374, 2.452], [11.914, 6.139, 5.043], [3.535, 6.866, 2.942], [7.532, 10.464, 11.706], [9.661, 6.265, 4.03], [1.336, 5.909, 7.005], [12.451, 2.377, 12.064], [4.631, 10.297, 9.578], [9.337, 1.319, 6.358], [2.747, 12.781, 2.509], [0.049, 1.514, 1.972], [12.105, 12.873, 5.929], [11.22, 8.901, 0.838], [6.441, 4.69, 2.866], [8.058, 9.852, 2.706], [6.646, 11.77, 9.622], [9.096, 12.814, 13.465], [6.059, 6.882, 9.787], [0.814, 2.934, 10.441], [1.269, 11.996, 9.147], [7.716, 11.438, 7.35], [5.458, 5.299, 0.627], [8.214, 2.851, 0.433], [4.364, 10.887, 2.791], [8.653, 5.898, 7.65], [9.916, 4.225, 9.136], [11.013, 2.761, 3.786], [1.626, 11.062, 11.44], [1.864, 12.128, 4.771], [10.275, 9.373, 6.391], [13.004, 1.977, 8.523], [0.164, 9.852, 8.422], [2.553, 7.772, 9.702], [7.337, 1.845, 8.814], [9.538, 7.073, 0.416]], "Se": [[7.212, 8.708, 4.683], [9.746, 11.362, 11.632], [0.326, 3.274, 0.331], [11.155, 1.177, 1.966], [10.45, 9.568, 3.009], [5.708, 0.444, 9.937], [1.113, 11.641, 1.211], [3.986, 11.18, 11.73], [9.847, 12.807, 5.109], [13.096, 11.533, 4.218], [12.554, 13.442, 12.139], [5.768, 12.161, 4.308], [6.927, 1.299, 6.485], [4.007, 6.143, 10.781], [2.843, 9.948, 4.409], [13.407, 2.976, 3.867], [6.354, 5.241, 8.039], [10.379, 4.634, 2.398], [12.951, 7.352, 1.525], [2.695, 3.941, 7.49], [1.527, 6.24, 4.208], [9.467, 0.664, 8.702], [6.802, 12.031, 13.359], [10.976, 5.996, 10.801], [8.717, 4.672, 5.589], [11.921, 4.035, 7.842], [11.534, 7.413, 7.054], [4.783, 5.406, 4.41], [5.686, 2.872, 0.001], [7.813, 1.429, 2.346], [12.303, 9.56, 10.389], [3.338, 11.579, 8.018], [3.13, 7.453, 7.379], [1.335, 2.118, 6.92], [7.507, 8.13, 1.086], [11.638, 11.123, 7.643], [7.496, 5.741, 11.36], [3.144, 5.254, 1.183], [8.885, 1.362, 12.159], [8.643, 9.402, 8.192], [0.611, 6.354, 9.717], [2.451, 1.297, 10.652]]}}, "structure_relaxed_by_dft": {"cubic_cell_side_angstrom": 13.492, "positions_angstrom": {"As": [[9.121, 7.597, 11.525], [12.636, 7.965, 11.808], [12.986, 7.588, 3.7], [6.255, 10.271, 6.274], [2.097, 13.211, 12.682], [4.821, 3.532, 1.953], [11.725, 5.795, 4.853], [2.703, 7.539, 2.416], [7.305, 10.904, 11.981], [9.549, 5.792, 3.636], [1.327, 5.502, 7.182], [12.653, 2.153, 12.215], [4.621, 9.878, 9.395], [10.065, 1.166, 6.861], [3.125, 12.66, 2.579], [13.423, 1.134, 2.009], [12.588, 12.684, 5.933], [11.544, 8.799, 0.47], [6.074, 5.705, 2.15], [8.405, 10.045, 3.05], [6.542, 11.663, 9.621], [8.339, 13.477, 0.374], [6.154, 6.559, 9.498], [0.882, 2.83, 10.548], [1.291, 11.849, 9.378], [8.071, 11.344, 7.682], [5.005, 6.214, 13.431], [7.967, 3.592, 0.642], [4.745, 10.871, 3.139], [8.563, 5.427, 7.299], [9.699, 3.996, 8.993], [10.423, 1.981, 3.437], [1.757, 10.968, 11.662], [2.137, 12.068, 4.817], [9.994, 9.226, 6.172], [13.045, 1.815, 8.695], [0.029, 9.792, 8.757], [2.645, 7.632, 9.433], [8.019, 1.887, 9.08], [9.511, 7.348, 0.468]], "Se": [[7.683, 8.624, 5.036], [9.44, 11.983, 12.309], [0.238, 3.123, 0.64], [11.112, 0.519, 1.64], [10.667, 9.638, 3.309], [5.803, 0.306, 9.621], [1.878, 11.171, 1.268], [4.065, 10.218, 11.699], [10.26, 12.756, 5.326], [13.446, 11.564, 4.006], [13.166, 13.33, 12.58], [6.081, 12.116, 4.806], [7.676, 1.362, 6.736], [4.029, 5.811, 10.324], [3.19, 9.882, 4.691], [12.703, 2.271, 4.09], [6.354, 4.679, 8.03], [10.259, 4.046, 1.998], [12.764, 6.949, 1.392], [2.778, 3.623, 7.712], [1.438, 6.16, 3.928], [9.862, 0.294, 9.162], [6.164, 12.58, 13.214], [11.085, 6.309, 11.024], [8.507, 4.224, 5.17], [11.929, 3.903, 8.051], [11.172, 7.156, 6.742], [4.821, 7.087, 3.575], [5.198, 3.806, 13.058], [6.864, 2.163, 2.25], [12.011, 9.961, 10.634], [3.297, 11.438, 8.18], [2.956, 7.302, 7.095], [1.26, 1.979, 7.01], [7.683, 8.796, 1.109], [11.813, 11.002, 7.54], [7.53, 5.809, 11.394], [2.756, 5.828, 0.73], [8.696, 1.985, 12.532], [8.823, 9.175, 8.384], [0.642, 6.218, 9.385], [2.604, 1.237, 10.736]]}}, "run_times": ["a learned potential's quench at 0.5 K/ps in LAMMPS, 4 melts to a run, 4 runs (400 atoms): 6,264 to 7,382 s each on 4 vCPUs (AMD EPYC).", "a learned potential's quench of 6 small cells in LAMMPS (81 atoms): 332 s on 4 vCPUs (AMD EPYC).", "r²SCAN-D3 relaxation, 6 runs (81 to 82 atoms): 184 to 358 s each on 16 vCPUs (AMD EPYC, Intel Xeon).", "r²SCAN-D3 single point, 6 runs (81 to 82 atoms): 10 to 24 s each on 16 vCPUs (AMD EPYC, Intel Xeon).", "HSE06 single point, 6 runs (81 to 82 atoms): 26 to 76 s each on 16 vCPUs (AMD EPYC, Intel Xeon)."]}